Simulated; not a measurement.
{"subject": "Diffusion of the Mo interstitial along the coincidence interface of tetragonal MoSi2(110) with N-terminated wurtzite AlN(000-1)", "series": ["Interstitials diffusing along the coincidence interface of tetragonal MoSi2(110) with N-terminated wurtzite AlN(000-1), in which the moving element changes", "Diffusion of the Mo interstitial along interfaces of MoSi2 (C11b), in which the liner or cap changes"], "method": "Plane-wave PAW r²SCAN, at a cutoff of 510 eV, with no spin–orbit coupling, zero-point energy, tunnelling or entropy. The periodic cell has 153 sites and one defect, 9.0 Å from its images. Its size is fixed, as are the atoms at its second interface, 15.7 Å away through the MoSi2 and 10.5 Å on the other side. The perfect crystal's cell has 81 sites, and meshes that are about as dense. The perfect crystal's lowest form was also relaxed in r²SCAN in a cell of 432 sites. That changes its lowest energy by -0.38 eV in r²SCAN, -0.35 eV in PBEsol and -0.33 eV in RPBE, and the segregation energies count from there. The perfect crystal's barriers are still the smaller cell's. A learned potential proposed the defect's forms and the hops between them, some of several atoms at once, from 4.5 Å into the MoSi2, where heights are negative, to 1.0 Å beyond the interface. An optimiser of ours then relaxed on r²SCAN's forces the forms that might be lowest, and the forms and saddles of the lowest routes, aiming at 0.03 eV/Å, on 6 k-points and with a Gaussian smearing of 0.25 eV. Those runs had no spin. For some lesser hop it found only a path that stays under the route's top, and no saddle. Hops in which atoms pass from site to site in a ring round the cell, or that take an antisite about half its width from the rest of the defect, were left out. Each relaxed hop was traced from end to end, in steps that move no atom by more than about 1 Å, so a short one may have no points but its ends and its top. No frequencies were calculated. Each energy is a single point on 30 k-points, with a search for lower electronic states, extrapolated from a smearing of 0.15 eV. There the program solves a few k-points and interpolates to the rest, and the search's trials take a coarser mesh. The other methods are such single points on r²SCAN's deciding structures, on 30 k-points, scaled to their own volume of MoSi2: PBEsol (480 eV, lengths × 0.9978) and RPBE (480 eV, lengths × 1.0101). Lengths, charges and moments are r²SCAN's. A route is a chain of hops that carries the defect on without end, at least partly along the named direction, and its migration barrier is its highest point over that defect's lowest form. Forms with Mo on the other element's site, beside an extra atom of that, were sought too, and a barrier counts from one if it's lowest. Hops to them weren't sought systematically, though any that turned up count, and that atom wasn't followed away. The clean interface has the crystal's composition, and a strongly bound defect may mean that a real one doesn't. Each migration barrier counts from the lowest state in its own cell, so where the interface binds the mover it can have a higher one than the crystal and still carry more.", "known_errors": "In random cases without a gap, a second search, twice as hard and on another potential, changed the easiest direction's value by 0.03 eV on average (2% of the mean value), and by over 0.1 eV in 4 of 32, and the other direction's by 0.02 eV on average (1% of the mean value), and by over 0.1 eV in 3 of 32. In tests, mostly of metals' grain boundaries, a new search in a cell of about twice the area changed the easiest direction's value by 0.15 eV on average (8% of the mean value), and by over 0.1 eV in 7 of 12, and the other direction's by 0.13 eV on average (6% of the mean value), and by over 0.1 eV in 3 of 11. One ordered boundary or interface at 0 K isn't a real one, which is more disordered and has many routes. In MoSi2 and WSi2 a defect's energy can converge slowly with the cell's size. So a weak binding's sign may differ at a lower coverage. ", "lab_check": "This sort missed its lab check, of activation energies along wires' interfaces. Differences between liners or caps were off by 0.39 eV, or 128% of their measured size. Real liners and caps are often amorphous, and ours are crystals.", "clean_interface": {"method": "r²SCAN", "surface_cells_of_wire_and_partner": [4, 9], "angle_between_their_shortest_lattice_vectors_deg": 0.1, "wire_strain_percent": 0, "partner_principal_strains_percent": [-2.8, -3.1], "wire_thickness_A": 15.7, "partner_thickness_A": 10.5, "wire_atoms_in_a_full_layer": 12, "wire_atoms_added_at_the_interface": 9, "wires_outer_layers": [{"atoms": 9, "spacing_from_the_partners_first_layer_A": 1.87}], "pairs_across_the_interface": {"Mo-Al": {"shortest_A": 3.15, "within_3.3_A": {"pairs_per_nm2": 9.9, "mean_A": 3.2}}, "Mo-N": {"shortest_A": 2.15, "within_2.7_A": {"pairs_per_nm2": 4.2, "mean_A": 2.19}}, "Si-Al": {"shortest_A": 2.7, "within_2.78_A": {"pairs_per_nm2": 2.8, "mean_A": 2.71}}, "Si-N": {"shortest_A": 1.78, "within_2.18_A": {"pairs_per_nm2": 8.5, "mean_A": 1.81}}}, "work_of_parting_one_layer_within_the_wire_J_m2": 3.26, "found_by": "learned potentials' searches over translations and the number of the wire's formula units, with the lowest forms relaxed in r²SCAN. The orientation and termination were chosen, and the interface was kept sharp."}, "doubts": ["Some of these results are doubtful; see the notes after them."], "in_the_perfect_crystal": [{"defect": "the Mo interstitial", "searched": {"PET-MAD": {"starts": 139, "forms": 4, "paths": 964}, "r²SCAN": {"forms": 5, "paths": 7, "further_tops_looked_at": 7}}, "forms": [{"form": "A", "atoms_between_sites": ["Mo", "Si"], "Mo_atom_farthest_off_a_site": {"neighbours_A": {"Si": [2.34, 2.35, 2.35, 2.38, 2.76], "Mo": [2.48, 2.48, 2.82]}, "next_atom_beyond_those_A": 3.3, "Voronoi_volume_A3": 13.0, "from_the_nearest_Mo_site_A": 2.22}, "host_atoms_well_off_their_sites": 2, "over_the_lowest_form_eV": {"r²SCAN": 0.0}}, {"form": "B", "antisites": ["Mo on Si"], "atoms_between_sites": ["Si", "Si"], "Mo_atom_farthest_off_a_site": {"neighbours_A": {"Si": [2.49, 2.56, 2.76, 2.76, 2.89, 2.89, 2.97], "Mo": [2.59, 2.59, 2.77, 2.77, 2.97]}, "next_atom_beyond_those_A": 3.24, "Voronoi_volume_A3": 14.7, "from_the_nearest_Mo_site_A": 2.32}, "host_atoms_well_off_their_sites": 2, "over_the_lowest_form_eV": {"r²SCAN": 0.96}}, {"form": "C", "antisites": ["Mo on Si"], "atoms_between_sites": ["Si"], "Mo_atom_farthest_off_a_site": {"neighbours_A": {"Mo": [2.57, 2.75, 2.75, 2.76, 2.76], "Si": [2.57, 2.58, 2.62, 2.63, 2.63, 2.63, 2.7, 3.21, 3.22]}, "next_atom_beyond_those_A": 4.05, "Voronoi_volume_A3": 13.3, "from_the_nearest_Mo_site_A": 2.49, "moment_muB": 0.65}, "host_atoms_well_off_their_sites": 2, "over_the_lowest_form_eV": {"r²SCAN": 0.97}}, {"form": "D", "atoms_between_sites": ["Mo", "Si", "Si"], "Mo_atom_farthest_off_a_site": {"neighbours_A": {"Si": [2.11, 2.11, 2.63, 2.63, 2.63, 2.63], "Mo": [2.49, 2.49]}, "next_atom_beyond_those_A": 3.17, "Voronoi_volume_A3": 12.2, "from_the_nearest_Mo_site_A": 2.26, "Bader_charge_e": -0.87}, "host_atoms_well_off_their_sites": 1, "over_the_lowest_form_eV": {"r²SCAN": 1.38}}], "main_hops": [{"hop": 1, "between_forms": ["A", "A"], "atoms_that_move_A": [["Si", 1.44], ["Si", 1.44], ["Mo", 1.35]], "Si_at_the_top": {"neighbours_A": {"Mo": [2.27, 2.42, 2.42, 2.51], "Si": [2.35, 2.35, 2.54, 2.74]}, "next_atom_beyond_those_A": 3.19, "Voronoi_volume_A3": 12.5, "Bader_charge_e": 0.15}, "top_over_its_two_ends_eV": {"r²SCAN": [0.81, 0.81]}, "top_over_the_lowest_form_eV": {"r²SCAN": 0.81}}, {"hop": 2, "between_forms": ["A", "A"], "atoms_that_move_A": [["Si", 1.93], ["Mo", 1.31]], "Si_at_the_top": {"neighbours_A": {"Mo": [2.12, 2.17], "Si": [2.25]}, "next_atom_beyond_those_A": 2.55, "Voronoi_volume_A3": 11.7, "Bader_charge_e": 0.57}, "top_over_its_two_ends_eV": {"r²SCAN": [1.39, 1.39]}, "top_over_the_lowest_form_eV": {"r²SCAN": 1.39}}], "lowest_route_in_any_direction": {"hops_in_a_repeat": 3, "repeat_A": 3.2, "highest_hop": 2, "migration_barrier_eV": {"r²SCAN": 1.39, "PBEsol": 1.23, "RPBE": 1.26}}}], "at_the_interface": [{"defect": "the Mo interstitial", "searched": {"PET-MAD": {"starts": 357, "forms": 74, "paths": 1076}, "r²SCAN": {"forms": 17, "paths": 13, "further_tops_looked_at": 31}}, "forms": [{"form": "A", "antisites": ["Mo on Si"], "atoms_between_sites": ["Si"], "Mo_atom_farthest_off_a_site": {"height_A": -2.44, "neighbours_A": {"Si": [2.5, 2.57, 2.6, 2.69, 2.74, 2.78], "Mo": [2.67, 2.71, 2.85]}, "next_atom_beyond_those_A": 3.32, "Voronoi_volume_A3": 15.8, "from_the_nearest_Mo_site_A": 2.61}, "host_atoms_well_off_their_sites": 2, "over_the_lowest_form_eV": {"r²SCAN": 0.0}}, {"form": "B", "antisites": ["Mo on Si"], "atoms_between_sites": ["Si"], "Mo_atom_farthest_off_a_site": {"height_A": -2.44, "neighbours_A": {"Si": [2.54, 2.58, 2.63, 2.68, 2.73, 2.76], "Mo": [2.66, 2.72, 2.83]}, "next_atom_beyond_those_A": 3.32, "Voronoi_volume_A3": 15.9, "from_the_nearest_Mo_site_A": 2.6}, "host_atoms_well_off_their_sites": 2, "over_the_lowest_form_eV": {"r²SCAN": 0.06}}, {"form": "C", "antisites": ["Mo on Si"], "atoms_between_sites": ["Si"], "Mo_atom_farthest_off_a_site": {"height_A": -2.43, "neighbours_A": {"Si": [2.54, 2.65, 2.66, 2.67, 2.67, 2.84], "Mo": [2.71, 2.76, 2.78]}, "next_atom_beyond_those_A": 3.29, "Voronoi_volume_A3": 16.0, "from_the_nearest_Mo_site_A": 2.55, "Bader_charge_e": 0.41}, "host_atoms_well_off_their_sites": 2, "over_the_lowest_form_eV": {"r²SCAN": 0.7}}, {"form": "D", "antisites": ["Mo on Si"], "atoms_between_sites": ["Mo", "Si"], "Mo_atom_farthest_off_a_site": {"height_A": -2.51, "neighbours_A": {"Si": [2.44, 2.61, 2.7, 2.74, 2.83, 2.89, 3.15], "Mo": [2.63, 2.7, 2.84]}, "next_atom_beyond_those_A": 3.35, "Voronoi_volume_A3": 16.1, "from_the_nearest_Mo_site_A": 2.51, "Bader_charge_e": 0.39}, "host_atoms_well_off_their_sites": 2, "over_the_lowest_form_eV": {"r²SCAN": 1.01}}, {"form": "E", "atoms_between_sites": ["Mo"], "Mo_atom_farthest_off_a_site": {"height_A": -1.46, "neighbours_A": {"Si": [2.36, 2.39, 2.42, 2.44, 2.54], "Mo": [2.46]}, "next_atom_beyond_those_A": 3.02, "Voronoi_volume_A3": 14.9, "from_the_nearest_Mo_site_A": 2.24, "Bader_charge_e": -0.03}, "host_atoms_well_off_their_sites": 1, "over_the_lowest_form_eV": {"r²SCAN": 1.2}}, {"form": "F", "atoms_between_sites": ["Mo"], "Mo_atom_farthest_off_a_site": {"height_A": -1.49, "neighbours_A": {"Si": [2.37, 2.37, 2.43, 2.44, 2.55], "Mo": [2.46]}, "next_atom_beyond_those_A": 3.03, "Voronoi_volume_A3": 14.9, "from_the_nearest_Mo_site_A": 2.22, "Bader_charge_e": -0.05}, "host_atoms_well_off_their_sites": 1, "over_the_lowest_form_eV": {"r²SCAN": 1.37}}, {"form": "G", "atoms_between_sites": ["Mo"], "Mo_atom_farthest_off_a_site": {"height_A": -1.3, "neighbours_A": {"Si": [2.36, 2.37, 2.38, 2.39, 2.4]}, "next_atom_beyond_those_A": 2.71, "Voronoi_volume_A3": 14.5, "from_the_nearest_Mo_site_A": 2.78, "Bader_charge_e": -0.11}, "host_atoms_well_off_their_sites": 1, "over_the_lowest_form_eV": {"r²SCAN": 1.49}}, {"form": "H", "atoms_between_sites": ["Mo"], "Mo_atom_farthest_off_a_site": {"height_A": -0.83, "neighbours_A": {"Si": [2.32, 2.34, 2.43, 2.62, 2.64], "N": [2.33, 2.44, 2.49]}, "next_atom_beyond_those_A": 2.95, "Voronoi_volume_A3": 13.6, "from_the_nearest_Mo_site_A": 3.06, "Bader_charge_e": 0.09}, "host_atoms_well_off_their_sites": 1, "over_the_lowest_form_eV": {"r²SCAN": 1.51}}, {"form": "I", "atoms_between_sites": ["Mo"], "Mo_atom_farthest_off_a_site": {"height_A": -1.33, "neighbours_A": {"Si": [2.37, 2.38, 2.38, 2.39, 2.39], "N": [2.72, 2.9, 3.05], "Mo": [2.92, 3.06], "Al": [2.93]}, "next_atom_beyond_those_A": 3.67, "Voronoi_volume_A3": 14.5, "from_the_nearest_Mo_site_A": 2.8, "Bader_charge_e": -0.14}, "host_atoms_well_off_their_sites": 1, "over_the_lowest_form_eV": {"r²SCAN": 1.54}}, {"form": "J", "atoms_between_sites": ["Mo"], "Mo_atom_farthest_off_a_site": {"height_A": -0.81, "neighbours_A": {"Si": [2.28, 2.39, 2.41, 2.64, 2.77], "N": [2.33, 2.4, 2.5], "Al": [2.55]}, "next_atom_beyond_those_A": 3.02, "Voronoi_volume_A3": 13.8, "from_the_nearest_Mo_site_A": 2.81, "Bader_charge_e": 0.14}, "host_atoms_well_off_their_sites": 1, "over_the_lowest_form_eV": {"r²SCAN": 1.79}}, {"form": "K", "atoms_between_sites": ["Mo"], "Mo_atom_farthest_off_a_site": {"height_A": -1.48, "neighbours_A": {"Si": [2.23, 2.39, 2.39, 2.44, 2.63]}, "next_atom_beyond_those_A": 2.95, "Voronoi_volume_A3": 15.0, "from_the_nearest_Mo_site_A": 2.93, "Bader_charge_e": -0.28}, "host_atoms_well_off_their_sites": 1, "over_the_lowest_form_eV": {"r²SCAN": 1.94}}], "main_hops": [{"hop": 1, "between_forms": ["F", "J"], "atoms_that_move_A": [["Mo", 0.71]], "Mo_at_the_top": {"height_A": -0.81, "neighbours_A": {"Si": [2.28, 2.39, 2.41, 2.64, 2.77], "N": [2.33, 2.4, 2.5], "Al": [2.55]}, "next_atom_beyond_those_A": 3.02, "Voronoi_volume_A3": 13.8, "Bader_charge_e": 0.14}, "top": "Its higher end, as no barrier was found between the two.", "top_over_its_two_ends_eV": {"r²SCAN": [0.42, 0.0]}, "top_over_the_lowest_form_eV": {"r²SCAN": 1.79}}, {"hop": 2, "between_forms": ["J", "E"], "atoms_that_move_A": [["Mo", 1.63]], "Mo_at_the_top": {"height_A": -0.86, "neighbours_A": {"N": [2.23, 2.42], "Si": [2.28, 2.28, 2.65, 2.65], "Al": [2.76]}, "next_atom_beyond_those_A": 2.88, "Voronoi_volume_A3": 14.1, "Bader_charge_e": 0.21}, "top_over_its_two_ends_eV": {"r²SCAN": [0.43, 1.02]}, "top_over_the_lowest_form_eV": {"r²SCAN": 2.22}}, {"hop": 3, "between_forms": ["F", "H"], "atoms_that_move_A": [["Mo", 1.94]], "Mo_at_the_top": {"height_A": -1.53, "neighbours_A": {"Si": [2.29, 2.32, 2.39, 2.4, 2.65], "Mo": [2.59], "N": [2.7]}, "next_atom_beyond_those_A": 3.12, "Voronoi_volume_A3": 14.1, "Bader_charge_e": -0.29}, "top_over_its_two_ends_eV": {"r²SCAN": [0.86, 0.72]}, "top_over_the_lowest_form_eV": {"r²SCAN": 2.23}}, {"hop": 4, "between_forms": ["K", "H"], "atoms_that_move_A": [["Mo", 1.79]], "Mo_at_the_top": {"height_A": -1.53, "neighbours_A": {"Si": [2.25, 2.37, 2.37]}, "next_atom_beyond_those_A": 2.62, "Voronoi_volume_A3": 14.2, "Bader_charge_e": -0.23}, "top_over_its_two_ends_eV": {"r²SCAN": [0.38, 0.81]}, "top_over_the_lowest_form_eV": {"r²SCAN": 2.32}}], "lowest_route_along_[-111]": {"hops_in_a_repeat": 7, "repeat_A": {"[-111]": 4.5, "the normal to [-111]": 7.84}, "highest_hop": 4, "migration_barrier_eV": {"r²SCAN": 2.32, "PBEsol": 2.0, "RPBE": 2.09}}, "lowest_route_along_the_normal_to_[-111]": {"hops_in_a_repeat": 7, "repeat_A": {"[-111]": 4.5, "the normal to [-111]": 7.84}, "highest_hop": 4, "migration_barrier_eV": {"r²SCAN": 2.32, "PBEsol": 2.0, "RPBE": 2.09}}}], "result": {"in the perfect crystal": {"migration_barrier_eV": {"r²SCAN": 1.39, "PBEsol": 1.23, "RPBE": 1.26}}, "along [-111]": {"migration_barrier_eV": {"r²SCAN": 2.32, "PBEsol": 2.0, "RPBE": 2.09}}, "along the normal to [-111]": {"migration_barrier_eV": {"r²SCAN": 2.32, "PBEsol": 2.0, "RPBE": 2.09}}, "segregation_energy_eV_negative_if_bound": {"r²SCAN": -7.13, "PBEsol": -6.86, "RPBE": -6.5}, "easiest_top_over_the_lowest_state_in_the_perfect_crystal_eV": {"r²SCAN": -4.81, "PBEsol": -4.86, "RPBE": -4.41}, "easiest_direction_less_the_perfect_crystal_eV": {"r²SCAN": 0.94, "PBEsol": 0.77, "RPBE": 0.83}, "agreement": "The methods agree on the sign. In r²SCAN, PBEsol and RPBE the migration barrier is higher along the interface. They span 0.17 eV, or 18% of the largest.", "with_the_segregation_energy_counted": {"about": "That difference plus the segregation energy is the change in the activation energy of the flux that this defect carries, while it's dilute and in equilibrium with the perfect crystal. A strongly bound one soon fills its sites, and then gains less. Another defect may carry more.", "easiest_direction_less_the_perfect_crystal_eV": {"r²SCAN": -6.2, "PBEsol": -6.09, "RPBE": -5.67}, "agreement": "The methods agree on the sign. In r²SCAN, PBEsol and RPBE that flux has a lower activation energy along the interface. They span 0.53 eV, or 9% of the largest."}, "log10_rates": {"about": "The common logarithm of (kT/h) exp(−E/kT), per second, with that migration barrier as E. The prefactor is assumed, and entropies and correlation are left out, so it may be off by a few powers of ten. It's for a defect that is already there.", "at_100_C": {"easiest direction": {"r²SCAN": -18.4, "PBEsol": -14.1, "RPBE": -15.3, "spread": 4.3}, "perfect crystal": {"r²SCAN": -5.9, "PBEsol": -3.7, "RPBE": -4.1, "spread": 2.2}}, "at_400_C": {"easiest direction": {"r²SCAN": -4.2, "PBEsol": -1.8, "RPBE": -2.5, "spread": 2.4}, "perfect crystal": {"r²SCAN": 2.7, "PBEsol": 3.9, "RPBE": 3.7, "spread": 1.2}}}}, "structures": {"of": "the Mo interstitial, at the interface, relaxed in r²SCAN", "cell_A": [[9.0347, 0.0, 0.0], [4.4959, 7.8367, 0.0], [1.1527, 0.6486, 26.192]], "interface_at_z_A": 13.1, "symbols": "Si Si Si Si Si Si Si Si N N N N N N N N N Al Al Al Al Al Al Al Al Al Mo Mo Mo Mo Si Si Si Si Si Si Si Si Si Si Si Si Si Si Si Si Si Si Si Si Si Si Si Si Si Si Si Si Si Si Si Si Si Si Si Si Si Si Si Si N N N N N N N N N Al Al Al Al Al Al Al Al Al N N N N N N N N N Al Al Al Al Al Al Al Al Al N N N N N N N N N Al Al Al Al Al Al Al Al Al Si Si Si Si Si Si Mo Mo Mo Mo Mo Mo Mo Mo Mo Mo Mo Mo Mo Mo Mo Mo Mo Mo Mo Mo Mo Mo Mo Mo", "lowest_form_A": [[3.21, 2.31, 24.91], [9.95, 3.62, 24.79], [7.7, 2.29, 24.82], [5.39, 3.58, 24.9], [5.43, 6.22, 24.81], [12.15, 7.5, 24.74], [9.95, 6.22, 24.81], [7.7, 7.52, 24.8], [4.28, 1.22, 21.63], [5.8, 3.82, 21.65], [7.31, 6.45, 21.56], [7.33, 1.23, 21.64], [8.83, 3.82, 21.56], [10.3, 6.43, 21.68], [10.33, 1.21, 21.51], [11.82, 3.8, 21.62], [13.35, 6.43, 21.63], [4.3, 2.95, 22.34], [5.85, 5.56, 22.3], [7.25, 8.18, 22.23], [7.34, 3.0, 22.3], [8.76, 5.53, 22.29], [10.31, 8.2, 22.34], [10.3, 2.91, 22.22], [11.84, 5.55, 22.33], [13.35, 8.19, 22.27], [9.97, 1.0, 24.8], [5.44, 1.0, 24.95], [12.21, 4.9, 24.95], [7.68, 4.9, 24.84], [7.67, 7.53, 0.86], [0.89, 0.99, 0.85], [12.2, 7.54, 0.8], [5.42, 0.99, 0.86], [5.42, 3.62, 0.86], [3.14, 4.91, 0.86], [9.93, 3.62, 0.86], [7.66, 4.91, 0.82], [8.81, 5.58, 3.09], [6.52, 6.87, 3.09], [4.29, 5.58, 3.08], [11.04, 6.87, 3.09], [6.56, 1.66, 3.09], [4.28, 2.96, 3.11], [2.04, 1.66, 3.11], [8.79, 2.96, 3.09], [9.94, 3.62, 5.33], [7.66, 4.91, 5.35], [5.42, 3.62, 5.34], [3.15, 4.91, 5.33], [12.19, 7.54, 5.34], [5.42, 1.0, 5.32], [7.68, 7.54, 5.31], [0.89, 1.0, 5.34], [2.04, 1.67, 7.59], [8.81, 2.97, 7.6], [6.61, 1.69, 7.54], [4.32, 2.96, 7.66], [4.3, 5.57, 7.59], [11.06, 6.88, 7.59], [8.8, 5.58, 7.57], [6.49, 6.85, 7.51], [7.55, 7.49, 9.56], [0.95, 1.01, 9.88], [12.11, 7.52, 9.88], [4.34, 0.19, 11.44], [5.52, 1.16, 9.61], [3.28, 4.75, 9.7], [9.91, 3.76, 9.77], [7.64, 4.92, 9.77], [4.22, 2.92, 14.02], [5.79, 5.54, 14.05], [7.24, 8.17, 14.17], [7.28, 2.92, 14.08], [8.83, 5.56, 13.97], [10.34, 8.15, 14.22], [10.29, 2.92, 14.16], [11.82, 5.53, 14.18], [13.31, 8.16, 14.22], [4.29, 1.2, 14.7], [5.75, 3.78, 14.65], [7.31, 6.39, 14.66], [7.35, 1.21, 14.83], [8.8, 3.81, 14.69], [10.33, 6.38, 14.76], [1.24, 1.23, 14.81], [2.73, 3.81, 14.75], [4.26, 6.42, 14.76], [4.3, 1.2, 16.58], [5.78, 3.8, 16.53], [7.3, 6.41, 16.54], [7.31, 1.21, 16.67], [8.79, 3.83, 16.57], [10.3, 6.42, 16.63], [1.28, 1.2, 16.66], [2.78, 3.81, 16.62], [4.29, 6.42, 16.63], [4.29, 2.94, 17.23], [5.79, 5.54, 17.22], [7.3, 8.15, 17.2], [7.28, 2.96, 17.24], [8.8, 5.55, 17.24], [10.29, 8.16, 17.26], [10.3, 2.96, 17.23], [11.81, 5.55, 17.26], [13.31, 8.15, 17.26], [4.3, 2.94, 19.1], [5.79, 5.54, 19.09], [7.3, 8.16, 19.07], [7.29, 2.95, 19.11], [8.81, 5.56, 19.1], [10.3, 8.17, 19.14], [10.31, 2.96, 19.08], [11.81, 5.56, 19.14], [13.3, 8.16, 19.12], [4.29, 1.2, 19.75], [5.79, 3.82, 19.76], [7.3, 6.43, 19.71], [7.31, 1.21, 19.76], [8.81, 3.82, 19.71], [10.3, 6.43, 19.79], [1.29, 1.2, 19.66], [2.79, 3.81, 19.75], [4.29, 6.42, 19.76], [10.83, 7.96, 12.53], [3.72, 3.26, 12.3], [2.3, 0.49, 12.45], [5.35, 5.67, 12.33], [9.45, 5.23, 12.24], [7.54, 2.67, 12.32], [5.41, 6.22, 0.86], [9.93, 6.23, 0.89], [3.15, 2.3, 0.93], [7.68, 2.3, 0.86], [6.54, 4.27, 3.11], [11.06, 4.26, 3.12], [4.3, 0.35, 3.12], [8.81, 0.35, 3.11], [7.69, 2.3, 5.34], [3.16, 2.31, 5.36], [9.93, 6.22, 5.35], [5.4, 6.23, 5.34], [8.82, 0.35, 7.62], [4.3, 0.35, 7.55], [11.06, 4.27, 7.59], [6.55, 4.27, 7.54], [5.38, 6.22, 9.83], [9.77, 6.3, 9.78], [3.25, 2.23, 9.82], [7.75, 2.32, 9.82], [10.22, 2.74, 11.95], [8.82, 0.31, 12.04], [11.87, 5.73, 11.94], [5.56, 3.69, 10.66]], "top_of_the_easiest_route_A": [[3.21, 2.31, 24.91], [9.95, 3.62, 24.79], [7.7, 2.29, 24.82], [5.39, 3.58, 24.9], [5.43, 6.22, 24.81], [12.15, 7.5, 24.74], [9.95, 6.22, 24.81], [7.7, 7.52, 24.8], [4.28, 1.22, 21.63], [5.8, 3.82, 21.65], [7.31, 6.45, 21.56], [7.33, 1.23, 21.64], [8.83, 3.82, 21.56], [10.3, 6.43, 21.68], [10.33, 1.21, 21.51], [11.82, 3.8, 21.62], [13.35, 6.43, 21.63], [4.3, 2.95, 22.34], [5.85, 5.56, 22.3], [7.25, 8.18, 22.23], [7.34, 3.0, 22.3], [8.76, 5.53, 22.29], [10.31, 8.2, 22.34], [10.3, 2.91, 22.22], [11.84, 5.55, 22.33], [13.35, 8.19, 22.27], [9.97, 1.0, 24.8], [5.44, 1.0, 24.95], [12.21, 4.9, 24.95], [7.68, 4.9, 24.84], [7.66, 7.52, 0.87], [0.88, 0.98, 0.86], [12.19, 7.54, 0.81], [5.41, 0.99, 0.87], [5.42, 3.61, 0.86], [3.14, 4.91, 0.87], [9.93, 3.61, 0.86], [7.65, 4.91, 0.83], [8.8, 5.58, 3.1], [6.51, 6.86, 3.12], [4.28, 5.58, 3.11], [11.03, 6.87, 3.11], [6.55, 1.65, 3.11], [4.27, 2.95, 3.13], [2.02, 1.64, 3.12], [8.78, 2.95, 3.11], [9.92, 3.61, 5.35], [7.66, 4.92, 5.33], [5.42, 3.62, 5.35], [3.12, 4.91, 5.35], [12.17, 7.53, 5.37], [5.39, 0.98, 5.38], [7.66, 7.53, 5.4], [0.87, 0.98, 5.37], [2.02, 1.63, 7.64], [8.77, 2.94, 7.59], [6.55, 1.64, 7.64], [4.22, 2.89, 7.51], [4.26, 5.58, 7.61], [11.01, 6.87, 7.65], [8.76, 5.58, 7.66], [6.51, 6.87, 7.67], [7.66, 7.45, 10.05], [0.92, 0.98, 9.87], [12.11, 7.54, 9.89], [5.41, 1.05, 10.05], [5.3, 3.67, 9.43], [3.1, 4.81, 9.8], [9.8, 3.7, 9.73], [7.55, 4.86, 10.16], [4.29, 3.01, 13.97], [5.81, 5.57, 14.06], [7.36, 8.18, 13.95], [7.39, 2.92, 14.18], [8.84, 5.54, 13.97], [10.34, 8.22, 14.05], [10.36, 2.94, 14.18], [11.82, 5.59, 14.15], [13.37, 8.15, 14.23], [4.33, 1.25, 14.62], [5.84, 3.81, 14.66], [7.34, 6.44, 14.6], [7.38, 1.17, 14.81], [8.88, 3.83, 14.76], [10.32, 6.46, 14.68], [1.33, 1.21, 14.72], [2.78, 3.87, 14.75], [4.28, 6.43, 14.76], [4.33, 1.23, 16.51], [5.82, 3.82, 16.54], [7.33, 6.44, 16.5], [7.33, 1.21, 16.65], [8.83, 3.84, 16.62], [10.32, 6.46, 16.57], [1.33, 1.2, 16.6], [2.82, 3.84, 16.61], [4.31, 6.42, 16.63], [4.32, 2.96, 17.22], [5.83, 5.56, 17.21], [7.33, 8.17, 17.18], [7.32, 2.96, 17.23], [8.82, 5.59, 17.22], [10.31, 8.18, 17.24], [10.35, 2.95, 17.21], [11.82, 5.58, 17.25], [13.35, 8.16, 17.24], [4.32, 2.95, 19.09], [5.82, 5.55, 19.08], [7.33, 8.17, 19.05], [7.31, 2.96, 19.1], [8.82, 5.58, 19.09], [10.31, 8.18, 19.12], [10.34, 2.96, 19.07], [11.82, 5.57, 19.13], [13.32, 8.17, 19.1], [4.31, 1.22, 19.75], [5.81, 3.82, 19.76], [7.32, 6.44, 19.71], [7.33, 1.22, 19.76], [8.83, 3.83, 19.7], [10.32, 6.44, 19.79], [1.31, 1.21, 19.66], [2.8, 3.82, 19.74], [4.31, 6.43, 19.75], [10.84, 8.33, 12.31], [3.54, 3.36, 12.28], [2.37, 0.52, 12.2], [5.31, 5.66, 12.34], [9.29, 5.11, 12.24], [7.88, 2.56, 12.47], [5.4, 6.22, 0.87], [9.92, 6.22, 0.9], [3.15, 2.3, 0.94], [7.67, 2.3, 0.87], [6.53, 4.26, 3.12], [11.05, 4.26, 3.14], [4.28, 0.34, 3.15], [8.79, 0.34, 3.13], [7.66, 2.29, 5.37], [3.13, 2.3, 5.37], [9.91, 6.21, 5.39], [5.39, 6.22, 5.38], [8.79, 0.33, 7.64], [4.27, 0.34, 7.66], [11.03, 4.26, 7.62], [6.54, 4.27, 7.53], [5.34, 6.16, 9.87], [9.84, 6.26, 9.9], [3.17, 2.28, 9.89], [7.73, 2.29, 9.78], [10.26, 2.77, 11.94], [8.86, 0.26, 12.07], [11.79, 5.83, 11.96], [5.79, 3.2, 11.57]]}, "notes_on_the_results": {"doubts": ["For the Mo interstitial, at the interface: its lowest form has an atom on another element's site, and might come apart."]}, "run_times": ["search for forms and paths on the learned potential PET-MAD (154 atoms): 6,465 s on 16 vCPUs (AMD EPYC).", "r²SCAN relaxations of forms, paths and saddles in the DFT code, 58 runs (82 to 154 atoms): 193 to 7,591 s each on 8 vCPUs (AMD EPYC, Intel Xeon).", "search for forms and paths on the learned potential PET-MAD, 23 runs (82 to 154 atoms): 272 to 3,961 s each on 8 vCPUs (AMD EPYC, Intel Xeon).", "r²SCAN single point, with a search for lower electronic states, in the DFT code, 16 runs (154 to 433 atoms): 43 to 97 s each on one H100.", "PBEsol stresses of the perfect crystal, for its lattice, in the DFT code (3 atoms): 20 s on 16 vCPUs (AMD EPYC).", "PBEsol single point, with a search for lower electronic states, in the DFT code, 5 runs (154 to 433 atoms): 19 to 35 s each on one H100.", "RPBE stresses of the perfect crystal, for its lattice, in the DFT code (3 atoms): 19 s on 16 vCPUs (AMD EPYC).", "RPBE single point, with a search for lower electronic states, in the DFT code, 5 runs (154 to 433 atoms): 25 to 32 s each on one H100.", "r²SCAN single point, with a search for lower electronic states, in the DFT code (153 atoms): 66 s on one H200.", "PBEsol single point, with a search for lower electronic states, in the DFT code (153 atoms): 22 s on one H200.", "RPBE single point, with a search for lower electronic states, in the DFT code (153 atoms): 23 s on one H200.", "r²SCAN single point, with a search for lower electronic states, in the DFT code, 9 runs (81 to 82 atoms): 231 to 1,080 s each on 8 vCPUs (AMD EPYC, AMD EPYC 9755).", "PBEsol single point, with a search for lower electronic states, in the DFT code, 5 runs (81 to 82 atoms): 78 to 863 s each on 8 vCPUs (AMD EPYC, Intel Xeon).", "RPBE single point, with a search for lower electronic states, in the DFT code, 5 runs (81 to 82 atoms): 89 to 262 s each on 8 vCPUs (AMD EPYC, AMD EPYC 9755, Intel Xeon).", "r²SCAN relaxation (82 atoms): 52 s on 8 vCPUs (AMD EPYC).", "rev-vdW-DF2 stresses of the perfect crystal, for its lattice, in the DFT code (3 atoms): 36 s on 16 vCPUs (Intel Xeon).", "rev-vdW-DF2 single point, with a search for lower electronic states, in the DFT code, 2 runs (81 to 82 atoms): 104 to 112 s each on 8 vCPUs (AMD EPYC).", "r²SCAN relaxation (433 atoms): 21 s on one H100.", "rev-vdW-DF2 single point, with a search for lower electronic states, in the DFT code, 2 runs (432 to 433 atoms): 34 to 39 s each on one H100."]}